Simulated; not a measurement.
{"property": "ideal shear strength", "host": "RuSi", "host_structure": "B2", "load": "shear on (1 1 0) along [0 0 1]", "hydrostatic_pressure_GPa": -2, "series": ["The ideal strength of B2 RuSi in shear on (1 1 0) along [0 0 1], by pressure"], "definition": "The crystal's (1 1 0) planes, whose normal is z, are sheared evenly towards [0 0 1], which is x, with its atoms and the other five stresses relaxed. The pressure, which is negative in tension, is applied first and kept. Strains are from that state, and stresses are beyond it. The ideal strength is the first peak of the true stress against the engineering strain, along a path that keeps the cell's periodicity and the symmetry that the load leaves. It is an upper bound for a crystal with no defects, and real ones usually fail far below it.", "method": "r²SCAN, PBEsol and RPBE each relaxed the crystal and followed its own path, in VASP 6.6.1 (a patched build), in a cell of 2 atoms with 6,750 k-points and Methfessel–Paxton smearing of 0.2 eV. All values are from plane waves to 600 eV and the PAW datasets Ru_sv_GW and Si. Stresses were corrected for the basis's Pulay stress. An optimiser of ours relaxed whatever the load's symmetry leaves free, until what was left should change the stress by about 1% or 0.02 GPa, though a point, even the peak, can be some 6% high where the crystal is about to give way. The highest point was then nudged, within that symmetry, and relaxed again more tightly. A fall of under 2% or 0.12 GPa isn't counted as a peak. The peak is the highest calculated point, so its strain can be off by half a step, and its stress can be about 2% low. The runs had no spin, and at the highest stress a start from parallel moments found no lower state. r²SCAN's path was tested near its highest stress, and further back if it was unstable there. The test took the phonons by finite displacements (Phonopy), at the 16 wavevectors of a supercell of 32 atoms with 192 k-points, and long waves in every direction from the elastic constants under that stress. It misses instabilities at other wavevectors, and any that has healed by that strain. Wavevectors are in the conventional cell's reciprocal vectors. A long wave's stiffness isn't given where a phonon at Γ is imaginary. There is no spin–orbit coupling, zero-point motion or temperature.", "known_errors": "Values of this sort haven't been checked against measurements. In a sample of cases, a finer k-mesh with less smearing moved most peaks by under 1%, but several metals' by up to 7%. Where a curve pauses, the mesh can also decide whether that pause counts as the first peak, and so change the value severalfold. Single points in a second code, our DFT code, on the same structures gave most peak stresses within 2%, and all over 1 GPa within 6%. A metal's first slope is less certain than its peak. ", "peak_stress_GPa": {"r2SCAN": 16.3, "PBEsol": 16.5, "RPBE": 13.7}, "agreement": "The methods span 2.8 GPa, or 18% of their mean size.", "strain_at_the_peak_percent": {"r2SCAN": 28.0, "PBEsol": 28.0, "RPBE": 28.0}, "how_the_path_ends": {"r2SCAN, PBEsol and RPBE": "The stress passes through a smooth peak."}, "earlier_instability": "In r²SCAN the path becomes unstable at about 11.5% strain and 10.2 GPa, which is 63% of its highest stress, by a soft phonon at q = (0.5, 0.5, 0). Beyond that the crystal would leave this path. It may fail there, or turn into a less symmetric form that carries more, which wasn't followed.", "unstrained_crystal": {"space_group": "Pm-3m (221)", "conventional_cell_to_which_the_indices_refer": {"r2SCAN": {"a_ang": 2.92}, "PBEsol": {"a_ang": 2.918}, "RPBE": {"a_ang": 2.957}}, "structure_r2SCAN": {"cell_ang": [[0.0, 2.065, 2.065], [0.0, -2.065, 2.065], [2.92, 0.0, 0.0]], "atoms_ang": ["Ru 0.000 0.000 0.000", "Si 1.460 0.000 2.065"]}}, "path_r2SCAN": {"columns": ["strain_percent", "stress_GPa", "enthalpy_meV_per_atom", "volume_change_percent", "strain_along_z_percent", "the_Ru–Si_bond_that_stretches_most_ang"], "rows": ["0.0 | 0.0 | 0.0 | 0.0 | 0.0 | 2.529", "1.4 | 0.99 | 0.5 | 0.0 | 0.0 | 2.546", "3.5 | 2.72 | 3.5 | 0.1 | 0.0 | 2.572", "7.0 | 6.04 | 15.3 | 0.4 | 0.3 | 2.622", "10.5 | 9.37 | 36.2 | 0.9 | 1.0 | 2.679", "14.0 | 12.3 | 65.5 | 1.6 | 2.0 | 2.742", "17.5 | 14.5 | 101.4 | 2.5 | 3.2 | 2.811", "21.0 | 15.7 | 141.5 | 3.4 | 4.6 | 2.883", "24.5 | 16.2 | 183.4 | 4.4 | 6.0 | 2.957", "28.0 | 16.3 | 225.6 | 5.4 | 7.4 | 3.031", "31.5 | 16.2 | 267.5 | 6.5 | 8.7 | 3.105", "35.0 | 15.9 | 308.7 | 7.5 | 9.9 | 3.178"]}, "tests_of_stability_r2SCAN": {"columns": ["strain_percent", "lowest_phonon", "stiffness_of_the_softest_long_wave_GPa"], "rows": ["7.0 | 3.30 THz at q = (0.5, 0.5, 0) | 77.5", "10.5 | 1.58 THz at q = (0.5, 0.5, 0) | 70.5", "14.0 | 2.46i THz at q = (0.5, 0.5, 0) | –", "21.0 | 4.24i THz at q = (0.5, 0.5, 0) | –"]}, "path_PBEsol_strain_percent_and_stress_GPa": "0.0 0.0; 1.4 1.04; 3.5 2.82; 7.0 6.12; 10.5 9.38; 14.0 12.2; 17.5 14.3; 21.0 15.6; 24.5 16.2; 28.0 16.5; 31.5 16.4; 35.0 16.3; 38.5 16.1", "path_RPBE_strain_percent_and_stress_GPa": "0.0 0.0; 1.4 0.88; 3.5 2.3; 7.0 4.98; 10.5 7.74; 14.0 10.1; 17.5 11.9; 21.0 13.0; 24.5 13.5; 28.0 13.7; 31.5 13.7; 35.0 13.7; 38.5 13.6; 42.0 13.4", "at_the_highest_stress_r2SCAN": {"space_group": "C2/m (12)", "stresses_xx_yy_zz_yz_xz_xy_GPa_tension_positive": [0.01, -0.01, -0.03, 0.0, 16.3, 0.0], "bonds_in_the_cell_with_their_lengths_unstrained_and_here_ang": ["2 Ru–Si: 2.53 to 3.03", "2 Ru–Ru: 2.92 to 3.03", "2 Si–Si: 2.92 to 3.03", "1 Ru–Ru: 2.92 to 2.98", "1 Si–Si: 2.92 to 2.98", "4 Ru–Si: 2.53 to 2.48", "2 Ru–Si: 2.53 to 2.40"], "structure": {"cell_ang": [[0.578, 1.989, 2.217], [0.578, -1.989, 2.217], [2.977, 0.0, 0.0]], "atoms_ang": ["Ru 0.000 0.000 0.000", "Si 2.067 0.000 2.217"]}}, "run_times": ["r²SCAN relaxation of the crystal, in VASP, 2 runs (2 atoms): 69 to 210 s each on 16 vCPUs (AMD EPYC).", "r²SCAN relaxations along the path, in VASP, 2 runs (2 atoms): 419 to 1,301 s each on 16 vCPUs (AMD EPYC).", "r²SCAN single point at the peak, and a trial of moments, in VASP (2 atoms): 316 s on 16 vCPUs (AMD EPYC).", "r²SCAN phonons and stiffness of the unstrained crystal, in VASP (32 atoms): 1,200 s on 32 vCPUs (AMD EPYC).", "r²SCAN phonons and stiffness of the strained crystal, in VASP, 4 runs (32 atoms): 4,583 to 7,070 s each on 32 vCPUs (AMD EPYC).", "PBEsol relaxation of the crystal, in VASP (2 atoms): 23 s on 16 vCPUs (Intel Xeon).", "PBEsol relaxations along the path, in VASP (2 atoms): 892 s on 16 vCPUs (AMD EPYC).", "RPBE relaxation of the crystal, in VASP (2 atoms): 28 s on 16 vCPUs (AMD EPYC).", "RPBE relaxations along the path, in VASP (2 atoms): 924 s on 16 vCPUs (Intel Xeon)."]}